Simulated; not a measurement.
{"series": "Slip in wurtzite InN", "what_changes": "the fault or slip", "about": "These values are gathered from the members' own records, and the series may have further members that aren't given here. A pair of members is compared in the methods that have both. The methods disagree on it if two put it in opposite orders, each by more than any stated margin, and it's otherwise too close to tell if one is within that margin. Signs are counted likewise. A percentage is null where the mean size is within the margin. Agreement between methods doesn't show that they're right.", "quantities": [{"quantity": "the highest energy on the straight path, in mJ/m²", "methods_and_checks": ["r²SCAN relaxed a member in the DFT code, with plane waves and PAW, and any other functional is a single point on that structure, scaled to its own volume but for HSE06 and TASK. The energy of slip hasn't been checked against measurements."], "members": [{"member": "slip by 1/3[-1 -1 2 3] on (1 1 -2 2)", "r2SCAN": 2259.0, "HSE06": 2308.0, "PBEsol": 2173.0, "LDA": 2324.0}, {"member": "slip by 1/3[-1 2 -1 0] on (1 0 -1 0)", "note": "In HSE06 the DFT code warned of gap_may_close. That is a numerical caution on a cell with little or no gap, and not a finding.", "r2SCAN": 1496.0, "HSE06": 1637.0, "PBEsol": 1409.0, "LDA": 1480.0}, {"member": "slip by 1/3[-1 2 -1 0] on (1 0 -1 0), between its closer planes", "r2SCAN": 2338.0, "HSE06": 2372.0, "PBEsol": 2247.0, "LDA": 2390.0}, {"member": "slip by 1/3[1 -1 0 0] on (0 0 0 1), in the glide set", "note": "In HSE06 the DFT code warned of gap_may_close. That is a numerical caution on a cell with little or no gap, and not a finding.", "r2SCAN": 1454.0, "HSE06": 1462.0, "PBEsol": 1395.0, "LDA": 1487.0}, {"member": "slip by 1/3[2 -1 -1 0] on (0 0 0 1), in the shuffle set", "note": "In HSE06 the DFT code warned of gap_may_close. That is a numerical caution on a cell with little or no gap, and not a finding.", "r2SCAN": 1506.0, "HSE06": 1642.0, "PBEsol": 1411.0, "LDA": 1480.0}, {"member": "slip by [0 0 0 1] on (1 0 -1 0)", "note": "A relaxation ended before it had converged. In HSE06 the DFT code warned of gap_may_close. That is a numerical caution on a cell with little or no gap, and not a finding. On the straight path the crystal came apart at 0.47 and 0.50 of the vector, so the energy there is that of two constrained faces, and no barrier to slip.", "r2SCAN": 3242.0, "HSE06": 3260.0, "PBEsol": 3094.0, "LDA": 3346.0}], "agreement": {"margin": 5.0, "all methods": {"on_each_member's_sign": {"agree": 6, "disagree": 0}, "on_each_pair's_order": {"agree": 12, "disagree": 2, "too_close_to_tell": 1}}, "HSE06 against r2SCAN": {"on_each_member's_sign": {"agree": 6, "disagree": 0}, "on_each_pair's_order": {"agree": 14, "disagree": 0, "too_close_to_tell": 1}, "mean_difference": 64.3, "mean_absolute_difference_as_percent_of_the_mean_size": 3.1, "mean_absolute_difference_in_changes_between_members_as_percent_of_their_mean_size": 8.5}, "PBEsol against r2SCAN": {"on_each_member's_sign": {"agree": 6, "disagree": 0}, "on_each_pair's_order": {"agree": 14, "disagree": 0, "too_close_to_tell": 1}, "mean_difference": -94.3, "mean_absolute_difference_as_percent_of_the_mean_size": 4.6, "mean_absolute_difference_in_changes_between_members_as_percent_of_their_mean_size": 3.9}, "LDA against r2SCAN": {"on_each_member's_sign": {"agree": 6, "disagree": 0}, "on_each_pair's_order": {"agree": 12, "disagree": 2, "too_close_to_tell": 1}, "mean_difference": 35.3, "mean_absolute_difference_as_percent_of_the_mean_size": 2.4, "mean_absolute_difference_in_changes_between_members_as_percent_of_their_mean_size": 7.5}}}, {"quantity": "the highest energy on the path that relaxes sideways, in mJ/m²", "methods_and_checks": ["r²SCAN relaxed a member in the DFT code, with plane waves and PAW, and any other functional is a single point on that structure, scaled to its own volume but for HSE06 and TASK. The energy of slip hasn't been checked against measurements."], "members": [{"member": "slip by 1/3[-1 2 -1 0] on (1 0 -1 0), between its closer planes", "r2SCAN": 2167.0, "HSE06": 2154.0, "PBEsol": 2085.0, "LDA": 2226.0}, {"member": "slip by 1/3[2 -1 -1 0] on (0 0 0 1), in the shuffle set", "note": "In HSE06 the DFT code warned of gap_may_close. That is a numerical caution on a cell with little or no gap, and not a finding.", "r2SCAN": 1458.0, "HSE06": 1595.0, "PBEsol": 1365.0, "LDA": 1429.0}], "agreement": {"margin": 5.0, "all methods": {"on_each_member's_sign": {"agree": 2, "disagree": 0}, "on_each_pair's_order": {"agree": 1, "disagree": 0}}, "HSE06 against r2SCAN": {"on_each_member's_sign": {"agree": 2, "disagree": 0}, "on_each_pair's_order": {"agree": 1, "disagree": 0}, "mean_difference": 62.0, "mean_absolute_difference_as_percent_of_the_mean_size": 4.1, "mean_absolute_difference_in_changes_between_members_as_percent_of_their_mean_size": 21.2}, "PBEsol against r2SCAN": {"on_each_member's_sign": {"agree": 2, "disagree": 0}, "on_each_pair's_order": {"agree": 1, "disagree": 0}, "mean_difference": -87.5, "mean_absolute_difference_as_percent_of_the_mean_size": 4.8, "mean_absolute_difference_in_changes_between_members_as_percent_of_their_mean_size": 1.6}, "LDA against r2SCAN": {"on_each_member's_sign": {"agree": 2, "disagree": 0}, "on_each_pair's_order": {"agree": 1, "disagree": 0}, "mean_difference": 15.0, "mean_absolute_difference_as_percent_of_the_mean_size": 2.4, "mean_absolute_difference_in_changes_between_members_as_percent_of_their_mean_size": 12.4}}}]}